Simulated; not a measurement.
{"formula": "ZnMnCr4Se8", "space_group": "F-43m", "property": "Bader charges", "method": {"name": "r²SCAN, with Bader's analysis of the density", "program": "our DFT code", "known_error": "In our tests on over 100 crystals, our DFT code's and VASP's mean charges of an element differed by 0.01 e in the median, and by about 0.3 e at most, in perchlorates, where our DFT code's match a calculation with all the electrons."}, "notes": ["A Bader charge is not an oxidation state: in a salt it's usually smaller, and in an alloy it also counts how the atoms share the space.", "Our own script averages the atoms' charges, and gives any maximum of the density on a bond between two like atoms of a non-metal or metalloid to those atoms.", "The remaining notes are on the crystal's structure and ground state.", "r²SCAN can choose the wrong magnetic order, or give one to a crystal that really has none."], "caution": "The crystal's structure or ground state is in some doubt; see the notes after the results.", "structure": {"cell": {"a": 10.598}, "sites": [["Zn", "4a", 0, 0, 0], ["Mn", "4c", 0.25, 0.25, 0.25], ["Cr", "16e", 0.6251, 0.6251, 0.6251], ["Se", "16e", 0.3857, 0.3857, 0.3857], ["Se", "16e", 0.8656, 0.8656, 0.8656]], "relaxed_in": "r²SCAN", "starting_structure": "a guess, made by putting other elements into another crystal's structure, and relaxing or resizing it with learned potentials"}, "values": {"mean_charges_e": {"Zn": 0.84, "Mn": 1.15, "Cr": 1.28, "Se": -0.89}, "mean_basin_volumes_Å3": {"Zn": 15.2, "Mn": 15.1, "Cr": 10.8, "Se": 28.0}}, "ground_state": {"method": "r²SCAN", "program": "our DFT code", "energy_above_hull_meV_per_atom": 0, "magnetic_order": "ferromagnetic"}, "notes_on_the_results": {"notes": ["The remaining notes are on the crystal's structure and ground state.", "The gap depends on the magnetic order: on the k-points of the final runs in r²SCAN, an order with opposed spins at +9.5 meV per Mn or Cr atom has a gap about 0.4 eV wider than the given order's.", "Without a U, the gap in r²SCAN of a compound with moments on an open d shell can be several times too narrow."]}, "run_times": {"this_property": ["Our DFT code, r²SCAN single point with Bader charges (14 atoms, 128 k-points, spin-polarised): 61 s on 4 vCPUs (AMD EPYC)."]}}